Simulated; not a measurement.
{"formula": "Pd14CuSi", "space_group": "Amm2", "property": "orbital make-up of the electronic states", "method": {"name": "r²SCAN, with Löwdin's projections of the states", "program": "our DFT code", "known_error": "In our tests on 61 crystals, our DFT code and VASP agreed within 0.05 eV on a centre and 1 point on a share nine times in ten, but another choice of orbitals often changes a share by 10 to 60% of itself, and typically moves a centre by 0.1 eV, or by 0.3 for an early metal's d and 0.7 for a metal's p."}, "notes": ["Our DFT code projects the states on free atoms' orbitals, made orthogonal by Löwdin's method, and our own script averages over energy, so counts and shares are approximate.", "A shell's centre is the mean energy of the middle 80% of its filled states, over all its element's atoms, and its marks are the means around their 10% and 90% points. Its count includes its share of the bonds, so a formally empty shell has one too.", "Energies are from the Fermi level, and states are counted down to −12 eV, or −17 for Si 3p. A shell may have gaps between its marks, so its centre is a mean and needn't be a level. Weight in a distant band can pull a mark far out, and the centre too.", "Densities of states are of both spins, and are converged to about 5%, except beside narrow peaks and in dips. Those at the Fermi level are averaged over about 0.1 eV, so beside a steep edge they take in its tail.", "The rest of the states lies in shells that aren't named, such as most elements' outer s, or in no orbital, as between the atoms. Most metals' empty p shells aren't projected on, so their neighbours' counts and shares take in part of that weight."], "caution": "The crystal's structure or ground state is in some doubt; see the notes after the results.", "structure": {"cell": {"a": 8.867, "b": 5.728, "c": 9.226}, "sites": [["Pd", "2a", 0, 0, 0], ["Pd", "2a", 0, 0, 0.4947], ["Pd", "4c", 0.2458, 0, 0.6768], ["Pd", "4c", 0.2473, 0, 0.1875], ["Pd", "4d", 0, 0.2522, 0.2514], ["Pd", "4e", 0.5, 0.2487, 0.6495], ["Pd", "8f", 0.2751, 0.2618, 0.4306], ["Cu", "2b", 0.5, 0, 0.3896], ["Si", "2b", 0.5, 0, 0.8673]], "relaxed_in": "r²SCAN", "starting_structure": "a guess, made by putting other elements into a known structure and scaling its cell"}, "values": {"filled_shells": {"Pd 4d": {"electrons_per_atom": 9.3, "centre_eV": -2.57, "lower_mark_eV": -4.7, "upper_mark_eV": -0.5}, "Cu 3d": {"electrons_per_atom": 9.8, "centre_eV": -2.1, "lower_mark_eV": -3.9, "upper_mark_eV": -0.8}, "Si 3p": {"electrons_per_atom": 2.5, "centre_eV": -4.63, "lower_mark_eV": -6.0, "upper_mark_eV": -1.5}}, "states_at_the_fermi_level_per_eV_per_atom": 1.12, "mean_states_per_eV_per_atom_in_ranges_from_the_fermi_level": {"−1.5 to 0 eV": 1.76, "−0.3 to 0 eV": 1.51, "0 to 0.3 eV": 0.78, "0 to 1.5 eV": 0.39}, "shares_at_the_fermi_level_percent": {"Pd 4d": 90, "Cu 3d": 2, "Si 3p": 1, "the rest": 7}, "states_at_the_fermi_level_per_eV_per_atom_of_its_element": {"Pd 4d": 1.15, "Cu 3d": 0.3, "Si 3p": 0.23}}, "ground_state": {"method": "r²SCAN", "program": "our DFT code", "energy_above_hull_meV_per_atom": 55, "magnetic_order": "none"}, "notes_on_the_results": {"notes": ["Within 1.5 eV of the Fermi level the density of states, per eV and atom and averaged over about 0.1 eV, is highest (2.03) at −0.40 eV. Within 1.5 eV of the Fermi level it is lowest (0.24) at +1.45 eV.", "The remaining notes are on the crystal's structure and ground state.", "The crystal's relaxation moved far from the starting structure."]}, "run_times": {"this_property": ["Our DFT code, r²SCAN single point with density of states (16 atoms, 196 k-points, 1,568-point k-mesh for the density of states): 3.2 min on 16 vCPUs (Intel Xeon)."]}}